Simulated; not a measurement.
{"material": "I4/mmm ZrAl₃(001) on Ibam Na₃AgO₂(001)", "family": "metals on semiconductors and insulators", "design": {"substrate": "Na3AgO2", "film": "ZrAl3", "fit": 1}, "method": "One abrupt interface between two stoichiometric slabs in vacuum, at 0 K, with the film strained to the substrate. Indices are on the axes of each space group's standard setting. Each crystal was relaxed beforehand in r²SCAN+rVV10 in VASP. The learned potential PET-MAD ranked its faces and endings, and with D3 chose the arrangement, and but for magnetic metals and some other magnets set the film's thinning and inner displacements and each slab's far face, which DFT holds as they are. r²SCAN+rVV10 in our DFT code (PAW, 480 eV, dipole correction) relaxed up to 6 Å on each side of the interface, and the same atoms of each slab alone, for up to three pairs of endings. The values are those of the pair with the highest work of separation less the cost of its two cuts, which is the potential's less what the bare slabs gain in DFT. Band edges are those of the unstrained bulk crystals in HSE06, plus any spin–orbit shift from r²SCAN in VASP, lined up by the atoms' potentials in each slab's middle, and followed to the interface along any field there.", "check_against_measurements": {"summary": "The barriers were compared with published measurements on 249 pairs, whatever face was measured and with a pair's two barriers related by its measured gap, and were 0.45 eV off for electrons and 0.53 for holes (root mean square), with the largest misses on wide gaps. Their differences between two substrates under one metal beat predicting none, though for electrons only narrowly without the gaps of over 5 eV, but those between two metals on one substrate didn't: they were 0.44 eV off against 0.38, though 70% of those measured at 0.2 eV or more had the right sign. The works were compared with those of 62 pairs, mostly from liquid drops on ceramics or glass and then raised by 28% (the median by which the solid metals' calculated surface energies exceed their liquids' measured surface tensions), and were 0.76 J/m² too high on average, most of all on nitrides, SiC and diamond, and their differences were worse than predicting none (1.04 against 0.54 J/m²). The dipole is unchecked. Where two metals' barriers were calculated to differ by 0.65 eV or more, the measured difference was typically a third of that, so a ranking of metals is the calculation's, and may not hold in real contacts. The 25 electron barriers that were calculated at 0.6 eV or less, with 1.5 eV or more for holes, were 0.5 eV too low on average. About a fifth of the library was added after this comparison: most of its magnets, ordered alloys and semimetals, every crystal of over 24 atoms, and those with Pr, Nd or a noble gas. Eleven electron barriers with those metals, seven of them Cr's, were then 0.77 eV off, or 0.43 without Cr on BN, which was 2.2 eV too low. Three more were stopped unfinished.", "properties": {"electron barrier": {"bar": "missed, with an error in a change of substrate of 0.63 eV, against a bar of 0.40 and 1.31 for predicting no change", "least_change_taken_as_resolved": "0.65 eV"}, "hole barrier": {"bar": "missed, with an error in a change of substrate of 0.80 eV, against a bar of 0.40 and 1.71 for predicting no change", "least_change_taken_as_resolved": "0.8 eV"}}, "failed": {"a barrier's change between two metals on one substrate": "an error of 0.44 eV, against a bar of 0.40 and 0.38 for predicting no change", "work of separation": "an error in a change of 1.04 J/m², against a bar of 0.45 and 0.54 for predicting no change"}}, "known_limit": "Against measurements of liquid metals on crystals with a gap, this method's works of separation did worse than predicting no change. They are those of ideal, clean faces, and can be many times the measured ones, above all on diamond, SiC and nitrides. Our DFT code often warns that a k-mesh, which is shifted off Γ, lacks the crystal's symmetry. For 107 bulk crystals with that warning, the HSE06 gaps were within 0.1 eV of VASP's. Its effect on the slabs is untested.", "warnings": ["Nothing tests how far the two crystals would react in time, or whether this interface could be grown. Other faces, endings or oxygen contents can give very different values."], "caution": "Some of these results are doubtful; see the notes after them.", "substrate": {"formula": "Na3AgO2", "space_group": "Ibam", "lattice_lengths_A": [5.398, 10.775, 5.832], "face": "(001)", "cells_in_the_ending": 1, "outer_planes_before_relaxing": "Na₃, Ag₂O₄ at 1.5 Å, Na₆ at 2.9 Å (the cut goes through a plane of Na₆, and leaves it partly filled, with Na₃)", "on_the_relaxed_bare_face": "each element's outermost atom lies at a depth of 0.0 Å for Na, 1.1 Å for Ag and 1.2 Å for O", "hse06_gap_eV": 2.29, "r2scan_rvv10_gap_without_spin_orbit_coupling_eV": 1.51, "spin_orbit_coupling_included": true, "bare_ionisation_energy_eV": 2.64, "bare_electron_affinity_eV": 0.35}, "film": {"formula": "ZrAl3", "space_group": "I4/mmm", "lattice_lengths_A": [3.994, 3.994, 17.179], "face": "(001)", "cells_in_the_ending": 1, "outer_planes_before_relaxing": "ZrAl, Al₂ at 2.2 Å", "on_the_relaxed_bare_face": "each element's outermost atom lies at a depth of 0.0 Å for Al and 0.2 Å for Zr", "note": "The lattice lengths are the unstrained crystal's, and the bare levels the strained film's.", "bare_work_function_eV": 4.28}, "fit": "4 cells of ZrAl₃(001) on 1 of Na₃AgO₂(001), with [1-10] along [100], in 58.2 Å² and 160 atoms; the film is strained by −4.4% and −4.6% in the plane and +2.6% along its normal", "values": {"electron_barrier_eV": 0.19, "hole_barrier_eV": 2.1, "work_of_separation_J_per_m2": 1.73, "shortest_distance_across_A": 1.94, "interface_dipole_eV": 3.74}, "standard_errors": {"electron_barrier_eV": 0.2, "hole_barrier_eV": 0.2, "interface_dipole_eV": 0.2}, "definitions": {"electron_barrier_eV": "The substrate's conduction edge less the Fermi level.", "hole_barrier_eV": "The Fermi level less the substrate's valence edge.", "work_of_separation_J_per_m2": "The energy to part the interface into two relaxed slabs, with the film still strained.", "shortest_distance_across_A": "The shortest distance between an atom of the substrate and one of the film.", "interface_dipole_eV": "How far joining raises the film's levels against the substrate's, from where a common vacuum level puts them.", "standard_errors": "Rough allowances for tied endings, a field in a slab, charge in r²SCAN's bands or a semimetal's gap on the k-mesh. They aren't statistical, and leave out the method's own error."}, "search": ["the learned potential PET-MAD, with D3's dispersion, relaxed 32 placings of 2 pairs of endings, and has a work of separation of 1.87 J/m² for this one", "Na₃AgO₂ ends, before relaxing and in one cell of its face, in Na₃, Ag₂O₄ at 1.5 Å, Na₆ at 2.9 Å (the cut goes through a plane of Na₆, and leaves it partly filled, with Na₃)", "ZrAl₃ ends, before relaxing and in one cell of its face, in ZrAl, Al₂ at 2.2 Å"], "other_endings": ["in the same DFT with ZrAl₃ ending in Al₂, ZrAl at 2.2 Å, which ranks 1.31 J/m² behind: electron barrier 1.91 eV, hole barrier 0.38 eV, dipole +1.90 eV and work of separation 0.47 J/m², with a bare work function of 4.15 eV for ZrAl₃ and Al–Na nearest across (its joined cell's furthest atom, of Na, moved 0.78 Å; less sure, for charge in r²SCAN's own bands)"], "bonding": "shortest distance across 1.94 Å (Zr–O, the film's atom first); contacts within 1.17 times their covalent radii and 0.7 Å of both atoms' shortest: Zr–O 5.2 per nm² at 1.94–1.97 Å, Al–Ag 3.4 per nm² at 2.51–2.59 Å, Zr–Ag 3.4 per nm² at 2.73–3.17 Å, Al–Na 5.2 per nm² at 2.93–3.09 Å, Zr–Na 1.7 per nm² at 3.13 Å", "structure": {"cell_A": [[5.398, 0.0, 0.0], [0.0, 10.775, 0.0], [0.0, 0.0, 53.76]], "symbols": "Na Na Na Ag Ag O O O O Na Na Na Na Na Na Ag Ag O O O O Na Na Na Na Na Na Ag Ag O O O O Na Na Na Na Na Na Ag Ag O O O O Na Na Na Na Na Na Ag Ag O O O O Na Na Na Na Na Na Ag Ag O O O O Na Na Na Na Na Na Ag Ag O O O O Na Na Na Na Na Na Ag Ag O O O O Na Na Na Al Al Al Zr Al Al Zr Al Al Al Al Zr Al Al Zr Al Al Al Al Zr Al Al Zr Al Al Al Al Zr Al Al Zr Al Al Al Al Zr Al Al Zr Al Al Al Al Zr Al Al Zr Al Al Al Al Zr Al Al Zr Al Al Al Al Zr Al Al Zr Al", "substrate_atoms": 96, "positions_from_the_learned_potential_A": [[2.69, 5.38, 6.9], [0.51, 8.64, 7.03], [4.89, 2.13, 7.03], [2.7, 10.77, 8.03], [5.4, 5.38, 8.06], [1.22, 1.41, 8.2], [4.18, 9.36, 8.2], [3.95, 3.95, 8.11], [1.44, 6.82, 8.11], [0.0, 10.77, 9.54], [2.7, 5.38, 9.64], [0.06, 2.81, 9.64], [2.72, 2.58, 9.45], [5.34, 7.96, 9.64], [2.68, 8.19, 9.45], [5.4, 5.39, 11.03], [2.7, 10.77, 10.99], [3.9, 6.83, 11.02], [1.5, 3.94, 11.02], [1.22, 9.3, 11.0], [4.18, 1.47, 11.01], [2.7, 5.39, 12.46], [0.0, 0.0, 12.46], [2.7, 8.19, 12.46], [0.0, 7.97, 12.46], [2.7, 2.59, 12.46], [0.0, 2.8, 12.46], [2.7, 0.0, 13.92], [0.0, 5.39, 13.92], [1.21, 1.46, 13.92], [4.19, 9.31, 13.92], [3.91, 3.93, 13.92], [1.49, 6.85, 13.92], [0.0, 0.0, 15.38], [2.7, 5.39, 15.38], [0.0, 2.8, 15.38], [2.7, 2.59, 15.38], [0.0, 7.97, 15.38], [2.7, 8.19, 15.38], [0.0, 5.39, 16.84], [2.7, 0.0, 16.84], [3.91, 6.85, 16.84], [1.49, 3.93, 16.84], [1.21, 9.31, 16.84], [4.19, 1.46, 16.84], [2.7, 5.39, 18.3], [0.0, 0.0, 18.3], [2.7, 8.19, 18.3], [0.0, 7.97, 18.3], [2.7, 2.59, 18.3], [0.0, 2.8, 18.3], [2.7, 0.0, 19.75], [0.0, 5.39, 19.75], [1.21, 1.46, 19.75], [4.19, 9.31, 19.75], [3.91, 3.93, 19.75], [1.49, 6.85, 19.75], [0.0, 0.0, 21.21], [2.7, 5.39, 21.21], [0.0, 2.8, 21.21], [2.7, 2.59, 21.21], [0.0, 7.97, 21.21], [2.7, 8.19, 21.21], [0.0, 5.39, 22.67], [2.7, 0.0, 22.67], [3.91, 6.85, 22.67], [1.49, 3.93, 22.67], [1.21, 9.31, 22.67], [4.19, 1.46, 22.67], [2.7, 5.39, 24.13], [0.0, 0.0, 24.13], [2.7, 8.19, 24.13], [0.0, 7.97, 24.13], [2.7, 2.59, 24.13], [0.0, 2.8, 24.13], [2.65, 10.72, 25.61], [5.39, 5.47, 25.76], [1.26, 1.56, 25.75], [4.22, 9.31, 25.6], [4.01, 3.93, 25.97], [1.56, 6.8, 25.5], [5.18, 0.17, 26.98], [2.63, 5.35, 27.01], [0.47, 3.1, 27.08], [3.08, 2.28, 27.02], [0.39, 8.21, 26.65], [2.88, 8.17, 27.12], [0.73, 6.14, 29.2], [2.69, 9.69, 29.62], [3.13, 6.57, 28.81], [1.92, 3.47, 28.81], [1.49, 9.76, 27.83], [4.58, 1.66, 28.76], [1.48, 1.16, 28.72], [5.37, 9.02, 29.22], [4.19, 4.07, 28.78], [2.61, 5.1, 46.86], [2.61, 7.79, 46.86], [3.96, 6.45, 44.67], [1.26, 6.45, 44.61], [2.61, 7.79, 42.49], [2.61, 5.1, 42.49], [1.27, 6.45, 40.38], [3.96, 6.45, 40.33], [2.62, 7.79, 38.11], [2.62, 5.1, 38.1], [1.23, 6.43, 35.99], [3.92, 6.45, 35.84], [5.19, 7.73, 33.77], [5.32, 5.09, 33.88], [3.48, 6.7, 30.7], [0.89, 6.26, 31.75], [2.61, 10.49, 46.86], [2.61, 2.41, 46.86], [3.96, 1.06, 44.67], [1.26, 1.06, 44.61], [2.61, 2.41, 42.49], [2.61, 10.49, 42.49], [1.27, 1.06, 40.38], [3.96, 1.06, 40.33], [2.62, 2.41, 38.11], [2.62, 10.49, 38.1], [1.29, 1.06, 35.97], [4.0, 1.08, 35.81], [0.09, 2.48, 33.52], [5.28, 10.62, 33.68], [4.38, 1.35, 30.7], [1.59, 0.99, 31.66], [5.31, 7.8, 46.86], [5.31, 10.49, 46.86], [1.26, 9.14, 44.67], [3.96, 9.14, 44.61], [5.31, 10.49, 42.49], [5.31, 7.79, 42.49], [3.96, 9.14, 40.38], [1.27, 9.14, 40.33], [5.32, 10.49, 38.11], [5.32, 7.79, 38.1], [3.93, 9.15, 35.98], [1.23, 9.13, 35.81], [2.6, 10.53, 33.79], [2.55, 7.69, 33.7], [1.15, 9.05, 31.85], [3.86, 9.32, 31.82], [5.31, 2.41, 46.86], [5.31, 5.1, 46.86], [1.26, 3.75, 44.67], [3.96, 3.75, 44.61], [5.31, 5.1, 42.49], [5.31, 2.41, 42.49], [3.96, 3.75, 40.38], [1.27, 3.75, 40.33], [5.32, 5.1, 38.11], [5.32, 2.41, 38.1], [4.01, 3.75, 35.94], [1.32, 3.73, 35.85], [2.61, 5.06, 33.56], [2.79, 2.44, 33.54], [1.73, 3.61, 30.77], [4.36, 4.09, 31.67]], "relaxed_positions_A": [[2.69, 5.38, 6.9], [0.51, 8.64, 7.03], [4.89, 2.13, 7.03], [2.7, 10.77, 8.03], [5.4, 5.38, 8.06], [1.22, 1.41, 8.2], [4.18, 9.36, 8.2], [3.95, 3.95, 8.11], [1.44, 6.82, 8.11], [0.0, 10.77, 9.54], [2.7, 5.38, 9.64], [0.06, 2.81, 9.64], [2.72, 2.58, 9.45], [5.34, 7.96, 9.64], [2.68, 8.19, 9.45], [5.4, 5.39, 11.03], [2.7, 10.77, 10.99], [3.9, 6.83, 11.02], [1.5, 3.94, 11.02], [1.22, 9.3, 11.0], [4.18, 1.47, 11.01], [2.7, 5.39, 12.46], [0.0, 0.0, 12.46], [2.7, 8.19, 12.46], [0.0, 7.97, 12.46], [2.7, 2.59, 12.46], [0.0, 2.8, 12.46], [2.7, 0.0, 13.92], [0.0, 5.39, 13.92], [1.21, 1.46, 13.92], [4.19, 9.31, 13.92], [3.91, 3.93, 13.92], [1.49, 6.85, 13.92], [0.0, 0.0, 15.38], [2.7, 5.39, 15.38], [0.0, 2.8, 15.38], [2.7, 2.59, 15.38], [0.0, 7.97, 15.38], [2.7, 8.19, 15.38], [0.0, 5.39, 16.84], [2.7, 0.0, 16.84], [3.91, 6.85, 16.84], [1.49, 3.93, 16.84], [1.21, 9.31, 16.84], [4.19, 1.46, 16.84], [2.7, 5.39, 18.3], [0.0, 0.0, 18.3], [2.7, 8.19, 18.3], [0.0, 7.97, 18.3], [2.7, 2.59, 18.3], [0.0, 2.8, 18.3], [2.7, 0.0, 19.75], [0.0, 5.39, 19.75], [1.21, 1.46, 19.75], [4.19, 9.31, 19.75], [3.91, 3.93, 19.75], [1.49, 6.85, 19.75], [0.0, 0.0, 21.21], [2.7, 5.39, 21.21], [0.0, 2.8, 21.21], [2.7, 2.59, 21.21], [0.0, 7.97, 21.21], [2.7, 8.19, 21.21], [0.0, 5.39, 22.67], [2.7, 0.0, 22.67], [3.91, 6.85, 22.67], [1.49, 3.93, 22.67], [1.21, 9.31, 22.67], [4.19, 1.46, 22.67], [2.7, 5.39, 24.13], [0.0, 0.0, 24.13], [2.7, 8.19, 24.13], [0.0, 7.97, 24.13], [2.7, 2.59, 24.13], [0.0, 2.8, 24.13], [2.63, 10.7, 25.63], [5.34, 5.42, 25.66], [1.24, 1.56, 25.62], [4.22, 9.28, 25.57], [3.92, 3.91, 25.86], [1.53, 6.78, 25.53], [5.24, 0.17, 26.76], [2.36, 5.26, 27.18], [0.27, 2.92, 27.06], [2.98, 2.33, 27.1], [0.34, 8.13, 26.82], [2.93, 8.01, 27.05], [0.87, 6.93, 29.52], [2.51, 9.31, 29.55], [3.25, 6.45, 28.91], [1.75, 3.48, 28.76], [1.55, 9.84, 27.69], [4.46, 1.37, 28.83], [1.56, 1.07, 28.83], [5.14, 9.68, 29.06], [4.44, 4.47, 28.81], [2.58, 5.12, 46.95], [2.58, 7.81, 46.94], [3.93, 6.46, 44.75], [1.23, 6.47, 44.7], [2.58, 7.81, 42.58], [2.58, 5.12, 42.58], [1.23, 6.47, 40.47], [3.93, 6.47, 40.42], [2.59, 7.81, 38.19], [2.59, 5.12, 38.19], [1.18, 6.45, 36.05], [3.87, 6.48, 35.94], [5.13, 7.74, 33.81], [5.3, 5.1, 33.97], [3.56, 6.7, 30.81], [0.94, 6.23, 31.93], [2.58, 10.51, 46.95], [2.58, 2.42, 46.94], [3.93, 1.08, 44.75], [1.23, 1.08, 44.7], [2.58, 2.42, 42.58], [2.58, 10.51, 42.58], [1.23, 1.08, 40.47], [3.93, 1.08, 40.42], [2.59, 2.42, 38.19], [2.59, 10.51, 38.19], [1.25, 1.07, 36.03], [3.96, 1.1, 35.89], [0.1, 2.5, 33.68], [5.21, 10.6, 33.75], [4.24, 1.34, 30.79], [1.47, 1.05, 31.75], [5.28, 7.81, 46.95], [5.28, 10.51, 46.94], [1.23, 9.16, 44.75], [3.93, 9.16, 44.7], [5.28, 10.51, 42.58], [5.28, 7.81, 42.58], [3.93, 9.16, 40.47], [1.23, 9.16, 40.42], [5.28, 10.51, 38.19], [5.28, 7.81, 38.19], [3.89, 9.17, 36.02], [1.19, 9.15, 35.9], [2.52, 10.54, 33.84], [2.48, 7.73, 33.76], [1.05, 9.07, 31.84], [3.77, 9.36, 31.82], [5.28, 2.43, 46.95], [5.28, 5.12, 46.94], [1.23, 3.77, 44.75], [3.93, 3.77, 44.7], [5.28, 5.12, 42.58], [5.28, 2.42, 42.58], [3.93, 3.77, 40.47], [1.23, 3.77, 40.42], [5.28, 5.12, 38.19], [5.28, 2.42, 38.19], [3.99, 3.78, 36.03], [1.3, 3.75, 35.96], [2.58, 5.08, 33.69], [2.79, 2.47, 33.62], [1.7, 3.67, 30.71], [4.33, 4.03, 31.78]], "largest_force_eV_per_A": 0.052}, "notes_on_the_results": {"warnings": ["Na₃AgO₂'s bare levels, and so the dipole, are those of its partly filled plane, and may be far from a real surface's. So may the line-up, where the crystals hardly bond.", "The Fermi level has reached r²SCAN's own conduction band, whose carriers hold it back, so the barriers are less sure. The edges are read just behind the relaxed atoms.", "The joined cell has rearranged, moving an atom of Na in Na₃AgO₂ by 3.4 Å, and another search could end elsewhere.", "The crystals have begun to react or mix, and the values include that. These atoms have lost at least half of their shortest bonds to their own crystal, and are bonded to the other: 2 Ag of Na₃AgO₂ (from O to Al)."]}, "run_times": ["structure search with the learned potential PET-MAD and D3 (160 atoms): 485 s on 16 vCPUs (AMD EPYC).", "r²SCAN+rVV10 potentials and edges of a bulk crystal in our DFT code (12 atoms): 8 s on 16 vCPUs (AMD EPYC).", "HSE06 band edges of a bulk crystal in our DFT code (12 atoms): 28 s on 16 vCPUs (Intel Xeon).", "r²SCAN+rVV10 relaxation of a slab in our DFT code, 5 runs (64 to 160 atoms): 66 to 1,690 s each on 16 vCPUs (AMD EPYC, Intel Xeon).", "r²SCAN+rVV10 single point of a slab in our DFT code, 5 runs (64 to 160 atoms): 44 to 426 s each on 16 vCPUs (AMD EPYC, Intel Xeon)."]}